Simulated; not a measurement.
{"film": "amorphous In–Zn oxide (In:Zn = 1:3)", "defect": "one H in an oxygen vacancy", "series": "Single H atoms in oxygen vacancies in amorphous In–Zn oxide (In:Zn = 1:3), from site to site", "method": "Plane-wave PAW DFT in our DFT code, at the one k-point (¼, ¼, ¼) and at the film's own fixed lattice. r²SCAN found the structures, with the middle of a smooth cutoff at 330 eV in the searches and then at 540 eV. HSE06, DD-PBE0 and HISS are single points at those structures, at 510 eV. DD-PBE0 has 1/ε∞ = 0.252 of exact exchange, by the film's calculated ε∞, and HISS is a double range-separated hybrid. An even number of electrons was relaxed without spin, and then tested for a lower magnetic state in r²SCAN, but in the hybrids only at saddles with a narrow gap. \"HSE06, relaxed\" is no single point, but has each structure converged again in HSE06. At each charge DFT relaxed starting structures about the site, and for a full shell that stayed there a learned potential proposed more. The lowest form at the site was taken, which needn't be the lowest in the cell. Where hops were searched, it then settled, step by step, into any lower minimum that it reaches with its electrons kept, either over less than 0.2 eV or, if that minimum is no hop away, by a way no higher than its lowest hop. Values are for the settled form unless they say otherwise. Only forms with the H on metal were searched, and a hydroxyl beside trapped electrons may lie lower. Further electrons count as the defect's if a metal within 4.2 Å of the H has a good share of them, so their trap may be a new bond beside it. Some starts at −1 moved metals or an O by 1 to 3 Å to make room for one, and how fast such a form arises is unknown. The learned potential followed up only the first round of those starts, and only where that gave a new or lower form. A hop moves an O or H by over 1.5 Å to another site, or changes what an H is bonded to. It keeps any trapped electrons at every minimum and saddle on its way, and in r²SCAN has a barrier back of at least 0.15 eV. Its barrier is r²SCAN's highest saddle over the start, with no zero-point energy or correction for images. Where it has several, those within 0.1 eV of that one were tested too, and some lower ones, as where its prefactor is large. Its rate adds the waiting time over any of them that lengthens the wait by a quarter or more in some method. An untested one may still be the slowest. A rate is along that one way, and counts no time in any minimum but the start. A hop's end may fall further. A single hop may be undone, so these aren't the activation energies of diffusion. Climbing-image nudged elastic bands (NEBs) ran towards the likeliest neighbouring minima. A saddle was sought at each hump, and any that converged was relaxed down both sides, until saddles, or NEBs with no hump, joined the two ends, or a few rounds had run. The lowest hops found are given, with each sort of end in turn. Rates are from harmonic transition-state theory with quantum modes and no thermal expansion, times Skodje and Truhlar's tunnelling factor for a parabolic barrier. A prefactor is one saddle's rate divided by exp(−barrier/kT), so it includes the zero-point energy, which the barrier leaves out. Every method's rate has r²SCAN's prefactor, in which any other mode within 15 cm⁻¹ of zero counts as 15. The modes are the whole cell's, at the lower cutoff. Structures and charges are r²SCAN's. In, Ga and Zn count as bonded to O within 2.65, 2.35 and 2.5 Å, and to H within 2.45, 2.2 and 2.25. A bond to O is broken or made if it passes that by 0.15 Å on both sides. Coordinates are in Å from the O, the vacant site, the H or the middle of two H.", "film's_making": "The film is modelled by 7 cubic, periodic and stoichiometric cells of 153 atoms, with no surface and no hydrogen of their own. A learned potential cooled each from a melt, at 30 K/ps from 1,900 to 700 K, at no pressure. Most compositions were cooled more slowly, but those like this one then tend to crystallise. 3 more of this film's cells were dropped for beginning to crystallise. r²SCAN relaxed the cells to zero pressure, though a cube keeps a shear stress of about 1 GPa, and aged them: it put a vacancy (neutral, and +2) or a proton at each O, or a hydride beside each metal atom, relaxed, undid that and relaxed again, and kept any form that was over 0.04 eV lower with no O–O or metal–metal bond. A wider search can still find lower ones. A sputtered or ALD film isn't made so, and its structure may differ.", "known_errors": "At 34 sites r²SCAN's search was repeated with twice the effort and another seed. Of their 50 lowest barriers, 37 stayed within 0.05 eV. The rest moved by a median of 24%, and three several-fold, mostly as the defect began in another form. At the full cutoff and with opposite finite differences, 12 hops' r²SCAN prefactors moved by 0.08 of a decade (root mean square; 20%), but the harmonic approximation itself wasn't tested. Converged again in cells eight times as large, in r²SCAN at the lower cutoff, 61 barriers moved by 0.10 eV (root mean square; 12% of their mean), and most where the defect rearranges the film widely. Nine more had saddles whose filled level lay over r²SCAN's conduction edge or within 0.3 eV of it, and at least four of those ionised. Even with their electrons kept at the defect, the nine fell by 25% on average (17% in HSE06 at those structures), and two by over 75%. At the same structures, 31 r²SCAN barriers differed in VASP by 0.05 eV (root mean square; 6%). Against the RPA at the same structures, 36 barriers of defects with H were on average 12% lower in r²SCAN, and 7 to 8% in HSE06 and DD-PBE0, while HISS's scattered by 12%. For 24 of bare vacancies, the root mean square difference was 5% in HSE06 and DD-PBE0, 10% in r²SCAN and 14% in HISS.", "lab_check": "We found no measured barrier or rate that is known to be this defect's, so these values are unchecked. Models of films' anneals and transistors' drift that were built on like calculations have missed their tests against measurements.", "cell": {"atoms": "In18 Zn54 O81", "side_Å": 12.42, "film's_density_g/cm³": 6.03}, "site": "cell 7, site 129 (InZn3), an O that was chosen at random, apart from its cell's others", "charges": [{"charge": "+1", "start": {"vacant_O_site_in_the_perfect_film": {"its_metals_(and_how_many_O_each_has)": "Zn at 1.96 Å (4 O), Zn at 1.96 Å (5 O), Zn at 1.99 Å (4 O), In at 2.18 Å (6 O)", "Bader_charge_e": -1.29, "electron's_potential_energy_over_the_mean_at_O_eV": 0.19}, "hydrogen_is": "H on metal", "hydrogen": [{"nearest_O_Å": 2.766, "its_metals": "Zn at 1.76 Å (4 O), Zn at 1.78 Å (4 O), In at 2.34 Å (5 O)", "Bader_charge_e": -0.49}]}, "search": "36 relaxations at neighbouring places, 21 NEBs and 26 saddles", "ionising": "It can give electrons to the conduction band, as it becomes a hydroxyl. In r²SCAN the lowest such way found has its top 1.30 eV over the start. That is only an upper bound, and has no rate, since the band lies well over its true edge at this k-point. That way is lower than any hop that was found at this charge, so in r²SCAN it would probably ionise first.", "hops": [{"hop": "from H on metal to a hydroxyl", "saddles_on_the_way": 1, "H_moves_Å": [3.51], "film's_change": {"furthest_move": "Zn by 0.74 Å", "move_over_0.5_Å": "1 Zn"}, "saddle": {"its_unstable_mode_moves_most": "H", "hydrogen": [{"nearest_O_Å": 1.559, "its_metals": "Zn at 1.64 Å (3 O), Zn at 1.69 Å (3 O)", "Bader_charge_e": -0.13}], "atoms_within_3.5_Å_of_the_moving_H_xyz": "H 0.00 0.00 0.00; O -0.36 -0.96 1.18; Zn 0.51 1.43 0.62; Zn -0.55 0.07 -1.59; O -0.18 -1.98 -1.64; O 1.93 0.51 1.78; In 1.48 -1.62 1.77; Zn -1.28 0.12 2.52; Zn -1.16 -2.63 0.08; O -2.49 0.53 -1.40; O -1.14 2.09 1.76; O 2.56 -1.62 -0.26; Zn 2.77 -0.22 -1.50; O -2.75 -1.82 0.76; Zn 1.31 -3.03 -0.84; O -0.02 -0.02 -3.45", "imaginary_wavenumber_cm⁻¹": 893}, "end": {"hydrogen_is": "a hydroxyl", "hydrogen": [{"nearest_O_Å": 1.025, "next_O_Å": 1.46, "between_those_O_Å": 2.47, "nearest_O's_metals": "Zn at 2.00 Å (4 O), Zn at 2.14 Å (4 O), In at 2.14 Å (5 O)", "Bader_charge_e": 0.63}], "trapped_electrons": {"of_the_highest_filled_level": "Zn with 4 O has 15% (and gains 0.46 e), Zn with 3 O has 13% (and gains 0.36 e), Zn with 3 O has 11% (and gains 0.29 e)", "closest_of_those_metals": "Zn–Zn at 2.61 Å, against 3.02 in the perfect film"}}, "end_over_the_start_eV": {"r²SCAN": -0.3, "HSE06": -0.38, "DD-PBE0": -0.38, "HISS": -0.25, "HSE06, relaxed": -0.39}, "barrier_eV": {"r²SCAN": 1.45, "HSE06": 1.56, "DD-PBE0": 1.58, "HISS": 1.74, "HSE06, relaxed": 1.56}, "barrier's_range_across_methods": {"eV": 0.29, "percent_of_their_mean": 19}, "zero-point_change_eV": -0.03, "rates": {"100 °C": {"prefactor_THz": 16.0, "log10_of_the_rate_per_second": {"r²SCAN": -6.3, "HSE06": -7.9, "DD-PBE0": -8.1, "HISS": -10.3, "HSE06, relaxed": -7.9}, "range_in_decades": 4.0, "H's_rate_over_D's": 1.8}, "250 °C": {"prefactor_THz": 12.0, "log10_of_the_rate_per_second": {"r²SCAN": -0.9, "HSE06": -2.0, "DD-PBE0": -2.1, "HISS": -3.7, "HSE06, relaxed": -1.9}, "range_in_decades": 2.8, "H's_rate_over_D's": 1.5}, "400 °C": {"prefactor_THz": 11.0, "log10_of_the_rate_per_second": {"r²SCAN": 2.2, "HSE06": 1.3, "DD-PBE0": 1.2, "HISS": 0.0, "HSE06, relaxed": 1.4}, "range_in_decades": 2.2, "H's_rate_over_D's": 1.4}}}, {"hop": "from H on metal to a hydroxyl", "saddles_on_the_way": 1, "H_moves_Å": [2.23], "film's_change": {"furthest_move": "Zn by 1.19 Å", "move_over_0.5_Å": "4 Zn", "bonds_broken": "2 Zn–O", "bonds_made": "1 Zn–O"}, "saddle": {"its_unstable_mode_moves_most": "H", "hydrogen": [{"nearest_O_Å": 1.44, "next_O_Å": 2.59, "between_those_O_Å": 2.95, "nearest_O's_metals": "Zn at 1.96 Å (4 O), Zn at 1.97 Å (4 O), Zn at 2.02 Å (4 O)", "its_metals": "Zn at 1.80 Å (3 O), Zn at 1.87 Å (3 O)", "Bader_charge_e": -0.08}], "atoms_within_3.5_Å_of_the_moving_H_xyz": "H 0.00 0.00 0.00; O -0.45 -0.43 -1.30; Zn -1.25 -0.62 1.14; Zn 1.69 -0.20 0.78; Zn 0.66 1.03 -1.99; O 2.30 0.60 -1.03; O -0.82 -2.47 0.54; Zn 0.15 -2.30 -1.38; O -0.16 2.71 -1.21; O -3.05 0.11 0.81; Zn -0.04 1.06 3.05; O 1.88 -1.90 1.89; O -0.89 -0.72 3.12; In -0.09 3.22 0.84; Zn -1.90 -0.91 -2.61", "imaginary_wavenumber_cm⁻¹": 1319}, "end": {"hydrogen_is": "a hydroxyl", "hydrogen": [{"nearest_O_Å": 0.968, "next_O_Å": 2.53, "between_those_O_Å": 2.83, "nearest_O's_metals": "Zn at 2.02 Å (4 O), Zn at 2.03 Å (4 O), Zn at 2.05 Å (4 O)", "Bader_charge_e": 0.56}], "trapped_electrons": {"of_the_highest_filled_level": "Zn with 3 O has 16% (and gains 0.51 e), Zn with 3 O has 11% (and gains 0.27 e), In with 5 O has 6% (and gains 0.21 e)", "closest_of_those_metals": "Zn–Zn at 2.63 Å, against 3.21 in the perfect film"}}, "end_over_the_start_eV": {"r²SCAN": 0.25, "HSE06": 0.28, "DD-PBE0": 0.31, "HISS": 0.48, "HSE06, relaxed": 0.27}, "barrier_eV": {"r²SCAN": 1.47, "HSE06": 1.56, "DD-PBE0": 1.58, "HISS": 1.82, "HSE06, relaxed": 1.56}, "barrier's_range_across_methods": {"eV": 0.35, "percent_of_their_mean": 22}, "zero-point_change_eV": -0.06, "rates": {"100 °C": {"prefactor_THz": 140.0, "log10_of_the_rate_per_second": {"r²SCAN": -5.7, "HSE06": -7.0, "DD-PBE0": -7.2, "HISS": -10.5, "HSE06, relaxed": -7.0}, "range_in_decades": 4.7, "H's_rate_over_D's": 3.9}, "250 °C": {"prefactor_THz": 47.0, "log10_of_the_rate_per_second": {"r²SCAN": -0.5, "HSE06": -1.4, "DD-PBE0": -1.6, "HISS": -3.9, "HSE06, relaxed": -1.4}, "range_in_decades": 3.4, "H's_rate_over_D's": 2.1}, "400 °C": {"prefactor_THz": 32.0, "log10_of_the_rate_per_second": {"r²SCAN": 2.5, "HSE06": 1.8, "DD-PBE0": 1.7, "HISS": -0.1, "HSE06, relaxed": 1.8}, "range_in_decades": 2.6, "H's_rate_over_D's": 1.8}}, "notes": ["At the end, in r²SCAN, the highest filled level lies over the conduction edge or within 0.3 eV of it, so in a larger cell the band may take its electrons."]}, {"hop": "H moves among the metals", "saddles_on_the_way": 1, "H_moves_Å": [4.04], "film's_change": {"furthest_move": "O by 1.21 Å", "move_over_0.5_Å": "1 O", "bonds_broken": "1 In–O and 1 Zn–O", "bonds_made": "1 Zn–O"}, "saddle": {"its_unstable_mode_moves_most": "H", "hydrogen": [{"nearest_O_Å": 2.326, "its_metals": "Zn at 1.79 Å (3 O), In at 2.10 Å (4 O), In at 2.21 Å (5 O)", "Bader_charge_e": -0.48}], "atoms_within_3.5_Å_of_the_moving_H_xyz": "H 0.00 0.00 0.00; Zn -1.57 -0.48 0.72; In 1.48 -1.13 0.97; In 0.45 2.08 0.57; O 1.83 -0.97 -1.06; O -1.70 1.47 0.65; Zn 1.01 0.48 -2.20; O -0.36 -1.53 1.90; O -0.14 1.94 -1.61; Zn 0.45 -2.29 -1.67; O 2.35 0.47 1.94; In -2.32 1.73 -1.38; O 2.45 2.09 -0.15; O 0.21 -1.13 -3.18; O -2.69 -2.05 0.58", "imaginary_wavenumber_cm⁻¹": 296}, "end": {"hydrogen_is": "H on metal", "hydrogen": [{"nearest_O_Å": 2.357, "its_metals": "In at 1.79 Å (5 O), In at 1.88 Å (4 O)", "Bader_charge_e": -0.4}]}, "end_over_the_start_eV": {"r²SCAN": 1.15, "HSE06": 1.18, "DD-PBE0": 1.18, "HISS": 1.25, "HSE06, relaxed": 1.17}, "barrier_eV": {"r²SCAN": 1.64, "HSE06": 1.7, "DD-PBE0": 1.71, "HISS": 1.82, "HSE06, relaxed": 1.7}, "barrier's_range_across_methods": {"eV": 0.18, "percent_of_their_mean": 11}, "zero-point_change_eV": -0.03, "rates": {"100 °C": {"prefactor_THz": 22.0, "log10_of_the_rate_per_second": {"r²SCAN": -8.8, "HSE06": -9.6, "DD-PBE0": -9.7, "HISS": -11.3, "HSE06, relaxed": -9.6}, "range_in_decades": 2.5, "H's_rate_over_D's": 1.3}, "250 °C": {"prefactor_THz": 21.0, "log10_of_the_rate_per_second": {"r²SCAN": -2.5, "HSE06": -3.1, "DD-PBE0": -3.1, "HISS": -4.3, "HSE06, relaxed": -3.0}, "range_in_decades": 1.8, "H's_rate_over_D's": 1.3}, "400 °C": {"prefactor_THz": 20.0, "log10_of_the_rate_per_second": {"r²SCAN": 1.0, "HSE06": 0.6, "DD-PBE0": 0.5, "HISS": -0.4, "HSE06, relaxed": 0.6}, "range_in_decades": 1.4, "H's_rate_over_D's": 1.3}}}]}], "note_on_the_runs": "A run of rough relaxations has up to four, with the time of all and the steps of the longest.", "run_times": ["rough r²SCAN relaxations of a search, in our DFT code, 9 runs (153 atoms): 248 to 588 s each on 8 vCPUs (AMD EPYC).", "rough r²SCAN bands, with their saddles and descents, in our DFT code, 21 runs (153 atoms): 139 to 2,401 s each on 8 vCPUs (AMD EPYC).", "r²SCAN saddle search and single point, in our DFT code, 4 runs (153 atoms): 166 to 270 s each on 8 vCPUs (AMD EPYC).", "single points in HSE06, DD-PBE0, HISS, with the search for lower states, in our DFT code, 6 runs (153 atoms): 33 to 81 s each on one H200.", "HSE06 saddle search and single point, in our DFT code, 3 runs (153 atoms): 23 to 33 s each on one H200.", "r²SCAN relaxation and single point, in our DFT code, 3 runs (153 atoms): 196 to 288 s each on 8 vCPUs (AMD EPYC).", "HSE06 relaxation and single point, in our DFT code, 3 runs (153 atoms): 17 to 21 s each on one H200.", "the whole cell's rough r²SCAN force constants, by finite differences, in our DFT code, 4 runs (153 atoms): 133 to 142 s each on one H200."]}